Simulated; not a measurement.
{"series": "Adsorption of the hydrogen halides on TiN(111), with a full layer of O in the places of the next N, beyond DFT", "what_changes": "the halogen", "about": "These values are gathered from the members' own records, and the series may have further members that aren't given here. A pair of members is compared in the methods that have both. The methods disagree on it if two put it in opposite orders, each by more than any stated margin, and it's otherwise too close to tell if one is within that margin. Signs are counted likewise. A percentage is null where the mean size is within the margin. Agreement between methods doesn't show that they're right.", "quantities": [{"quantity": "adsorption energy, in eV", "methods_and_checks": ["Plane-wave PAW DFT, with one adsorbate in a periodic slab's cell. A learned potential proposed the poses, r²SCAN+rVV10 relaxed the best, and the other functionals took its lowest structure, which they relaxed again on metals and left as it was elsewhere, so another form may be lower in them. Each value is for the lowest structure found in which the adsorbate stays whole, counted from the clean slab and the free adsorbate, and is negative for binding. A member that reacted in every start, or in effect in its lowest structure, is missing. Reactions weren't searched for and no barrier was calculated, so a member with no remark on a lower product may be only metastable too. Members can also differ in their cell, as each one's coverage shows, and unlike surfaces in their slab's thickness and in how fully they're ended. The methods beyond DFT are single points on r²SCAN+rVV10's structures. The RPA takes the whole slab and PBEsol's orbitals, and rSE adds renormalised single excitations. A CCSD(T)-corrected value is RPA+rSE's on the slab, or failing that r²SCAN+rVV10's, plus CCSD(T)'s difference from it on a capped cluster."], "members": [{"member": "HF", "note": "1.1 per nm²; hydrogen-bonded; in r²SCAN+rVV10 its class is unchecked against measurements; in RPA its class is unchecked against measurements", "RPA": -0.13, "r²SCAN+rVV10": -0.22, "rev-vdW-DF2": -0.19, "vdW-DF2": -0.24}, {"member": "HCl", "note": "1.1 per nm²; hydrogen-bonded; in r²SCAN+rVV10 its class is unchecked against measurements; in RPA its class is unchecked against measurements", "RPA": -0.13, "r²SCAN+rVV10": -0.19, "rev-vdW-DF2": -0.17, "vdW-DF2": -0.19}], "agreement": {"margin": 0.05, "all methods": {"on_each_member's_sign": {"agree": 2, "disagree": 0}, "on_each_pair's_order": {"agree": 0, "disagree": 0, "too_close_to_tell": 1}}, "r²SCAN+rVV10 against RPA": {"on_each_member's_sign": {"agree": 2, "disagree": 0}, "on_each_pair's_order": {"agree": 0, "disagree": 0, "too_close_to_tell": 1}, "mean_difference": -0.075, "mean_absolute_difference_as_percent_of_the_mean_size": 57.7, "mean_absolute_difference_in_changes_between_members_as_percent_of_their_mean_size": null}, "rev-vdW-DF2 against RPA": {"on_each_member's_sign": {"agree": 2, "disagree": 0}, "on_each_pair's_order": {"agree": 0, "disagree": 0, "too_close_to_tell": 1}, "mean_difference": -0.05, "mean_absolute_difference_as_percent_of_the_mean_size": 38.5, "mean_absolute_difference_in_changes_between_members_as_percent_of_their_mean_size": null}, "vdW-DF2 against RPA": {"on_each_member's_sign": {"agree": 2, "disagree": 0}, "on_each_pair's_order": {"agree": 0, "disagree": 0, "too_close_to_tell": 1}, "mean_difference": -0.085, "mean_absolute_difference_as_percent_of_the_mean_size": 65.4, "mean_absolute_difference_in_changes_between_members_as_percent_of_their_mean_size": null}}}]}